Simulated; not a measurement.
{"series": "Thermal ALD on Ru(0001) from Ru(CH3)Cp(CO)2", "what_changes": "the co-reactant", "about": "These values are gathered from the members' own records, and the series may have further members that aren't given here. A pair of members is compared in the methods that have both. The methods disagree on it if two put it in opposite orders, each by more than any stated margin, and it's otherwise too close to tell if one is within that margin. Signs are counted likewise. A percentage is null where the mean size is within the margin. Agreement between methods doesn't show that they're right.", "quantities": [{"quantity": "the lowest temperature at which the film grows, limited or not, in K", "methods_and_checks": ["Our own mean-field simulations of thermal ALD on one face of the film, every 25 °C from 50 to 650 °C, with rate constants from plane-wave DFT: rev-vdW-DF2's structures and vibrations, and each functional's single points. The model has only the film's own surface and buries free carbon only where a quantity says so, so it can miss the decomposition that ends a real window. It assumes that by-products never return, so that an uphill cycle can run, that a dose of Si or B limits itself, and that just one layer of a compound film can react in a cycle, and mixes freely. It also assumes that H and a co-reactant's own species don't crowd the precursor's, though in DFT's layers they do. Many windows rest on that, so a note gives rev-vdW-DF2's value with shared crowding where it differs. Each cycle has its own list of steps, whose choice can change a carbon-bearing precursor's growth hundreds of times, and decide whether there is any. A full layer can jam, since a step's products need their whole size in it, which can give a false lack of growth. Growth counts as the film's where it's near its composition, the precursor doesn't go on depositing with its residues, and no one foreign solid stays favoured, with over one atom a nm² of its foreign elements on the face, through all the doses (in unlimited growth, the precursor's) of the last cycle, or of most of the last ones where they swing. One usually is after some dose, so a real film may be impure. Growth doesn't count as self-limited where a longer dose of the precursor, or of a co-reactant with Al or Zn, was found to raise the deposit steeply, to several layers. All four functionals put every checked deposition from a halide, a carbonyl or RuO4 too far uphill, by about half of its enthalpy's mean size, so a lack of growth, or etching, may be false even where they agree. This model missed our pass mark against published processes (70% of each outcome right, and temperatures within 50 K, better than guessing their median and 75% in order). So did an earlier version, whose cases guided its changes. It ran at its own doses, on flat faces, and is fitted to no case, but wasn't built blind to any. Growth counted, self-limited or not, at any temperature that the paper tried, unless one foreign solid stayed favoured. The figures are rev-vdW-DF2's. Its new cases are too few for a pass. Of 6 processes that grew the metal, it grew it in 3, but all of those are just old cases with one more dose. In 6 that grew an oxide or a nitride, it grew no metal, but nothing else either. For 7 precursors, its temperatures of decomposition were a mean 219 K from the published ones (42% of the absolute temperature; +162 K with its sign), or 120 K (23%; +40 K) if their carbon can become graphite, against 85 K for guessing their median. Many of the published ones are only upper bounds, and one is disputed. On the old cases, which are no test of the changes, it grew the metal in 19 of the 24 that did (RPBE in 4, and rev-vdW-DF2 in 2 if every adsorbate crowds every other), and wrongly in 3 of the 11 that didn't. It was off by 78 K (16%; +58 K) in 18 lowest reported temperatures of growth, against 47 K for guessing, and by 267 K (50%; +255 K) in 8 of decomposition, or 126 K (24%; +37 K) with graphite, against 86 K. Temperatures outside 50 to 650 °C count as those ends, and without graphite 9 of the 15 precursors didn't decompose below 650 °C. Most of the processes that grew the metal burn the ligands of Ru, Rh or Ir, and none confirms the model's growth from a chloride, or of a silicide or an aluminide. The model also missed our pass mark on published processes for Co, Cu, Ni, Pt, W and four nitrides, with no silicide or aluminide among them. They were listed beforehand, but the model was then changed after runs on closely related cycles, and a few weren't calculated. In rev-vdW-DF2 it grew the metal in 13 of 15 that did (7 if every adsorbate crowds every other, and 4 in RPBE), though two of those were only a Cu precursor's own decomposition. The count stayed at 13 until more of nitrogen's steps were added, which made it 14, but that came after these results had been seen, so the gain is no test. It grew the metal in just 2 of 12 more that had been set aside as poorer tests. It grew a conducting nitride in 2 of 10 that did, and only from 450 °C. Of 28 that gave an oxide, another nitride or nothing, it wrongly grew the conductor in 11 (4 with that crowding), and nothing in 14. With O₂ or O₃ as the only co-reactant, all 12 processes of Co, Cu, Ni and W really gave oxides, but it gave the metal in 7. It was off by a mean 122 K (23% of the absolute temperature; +89 K with its sign) in 11 lowest reported temperatures of growth, most of all on the nitrides, against 79 K for guessing their median. In 11 temperatures of decomposition, many only bounds and none on Cu or Ni, it was off by 264 K (51%; +264 K), or 135 K (26%; +84 K) with graphite, against 66 K. Those figures count as 650 °C the 2 that didn't grow below that, and the 7 that didn't decompose (1 with graphite)."], "members": [{"member": "(CH3)2NNH2", "note": "None up to 923 K in rev-vdW-DF2, r²SCAN+rVV10 and optB88-vdW. With shared crowding, 823 K. The cycles already deposit from 723 K in rev-vdW-DF2 (solid C), 773 K in r²SCAN+rVV10 (solid C) and 673 K in optB88-vdW (solid C), and only the favouring of that solid keeps this from counting. How much of it would form wasn't calculated. The precursor's carbon has no sink in the model's main runs, so any that stays shuts the face, and limits the growth by assumption. A lack of deposition by the precursor alone, or a window's upper end, is therefore no sign that it's stable. In the other limit, if its carbon can also become graphite with no barrier, which may be too easy, the precursor alone first goes on depositing at 400 °C in rev-vdW-DF2. A functional was run so long at one temperature at most, so growth may start late at others too.", "RPBE": 723.0}, {"member": "(CH3)3CNH2", "note": "None up to 923 K in rev-vdW-DF2, r²SCAN+rVV10, optB88-vdW and RPBE. The precursor's carbon has no sink in the model's main runs, so any that stays shuts the face, and limits the growth by assumption. A lack of deposition by the precursor alone, or a window's upper end, is therefore no sign that it's stable. In the other limit, if its carbon can also become graphite with no barrier, which may be too easy, the precursor alone first goes on depositing at 400 °C in rev-vdW-DF2."}, {"member": "CH3CH(CH3)OH", "note": "None up to 923 K in rev-vdW-DF2, r²SCAN+rVV10, optB88-vdW and RPBE. The precursor's carbon has no sink in the model's main runs, so any that stays shuts the face, and limits the growth by assumption. A lack of deposition by the precursor alone, or a window's upper end, is therefore no sign that it's stable. In the other limit, if its carbon can also become graphite with no barrier, which may be too easy, the precursor alone first goes on depositing at 400 °C in rev-vdW-DF2."}, {"member": "CH3CH2I and then H2", "note": "None up to 923 K in rev-vdW-DF2, r²SCAN+rVV10 and optB88-vdW. The cycles already deposit from 648 K in rev-vdW-DF2 (solid C), 648 K in r²SCAN+rVV10 (solid C), 648 K in optB88-vdW (solid C) and 798 K in RPBE (solid C), and only the favouring of that solid keeps this from counting. How much of it would form wasn't calculated. The precursor's carbon has no sink in the model's main runs, so any that stays shuts the face, and limits the growth by assumption. A lack of deposition by the precursor alone, or a window's upper end, is therefore no sign that it's stable. In the other limit, if its carbon can also become graphite with no barrier, which may be too easy, the precursor alone first goes on depositing at 400 °C in rev-vdW-DF2. At 375 °C in rev-vdW-DF2; 350 to 375 °C in optB88-vdW the cycles don't settle, but swing, and their mean is given. Such swings need the model's uniform layer, and may not be real.", "RPBE": 923.0}, {"member": "CH3CH2OH", "note": "None up to 923 K in rev-vdW-DF2, r²SCAN+rVV10, optB88-vdW and RPBE. The precursor's carbon has no sink in the model's main runs, so any that stays shuts the face, and limits the growth by assumption. A lack of deposition by the precursor alone, or a window's upper end, is therefore no sign that it's stable. In the other limit, if its carbon can also become graphite with no barrier, which may be too easy, the precursor alone first goes on depositing at 400 °C in rev-vdW-DF2."}, {"member": "CH3OH", "note": "None up to 923 K in rev-vdW-DF2, r²SCAN+rVV10, optB88-vdW and RPBE. The precursor's carbon has no sink in the model's main runs, so any that stays shuts the face, and limits the growth by assumption. A lack of deposition by the precursor alone, or a window's upper end, is therefore no sign that it's stable. In the other limit, if its carbon can also become graphite with no barrier, which may be too easy, the precursor alone first goes on depositing at 400 °C in rev-vdW-DF2."}, {"member": "H2", "note": "None up to 923 K in rev-vdW-DF2, r²SCAN+rVV10 and optB88-vdW. The cycles already deposit from 648 K in rev-vdW-DF2 (solid C), 648 K in r²SCAN+rVV10 (solid C), 648 K in optB88-vdW (solid C) and 598 K in RPBE (solid C), and only the favouring of that solid keeps this from counting. How much of it would form wasn't calculated. The precursor's carbon has no sink in the model's main runs, so any that stays shuts the face, and limits the growth by assumption. A lack of deposition by the precursor alone, or a window's upper end, is therefore no sign that it's stable. In the other limit, if its carbon can also become graphite with no barrier, which may be too easy, the precursor alone first goes on depositing at 400 °C in rev-vdW-DF2. At 375 °C in rev-vdW-DF2; 350 to 375 °C in optB88-vdW the cycles don't settle, but swing, and their mean is given. Such swings need the model's uniform layer, and may not be real.", "RPBE": 923.0}, {"member": "H2O", "note": "With shared crowding, none. The cycles already deposit from 623 K in r²SCAN+rVV10 (solid C), 598 K in optB88-vdW (solid C) and 598 K in RPBE (solid C), and only the favouring of that solid keeps this from counting. How much of it would form wasn't calculated. At 375 °C rev-vdW-DF2 favours solid C after Ru(CH3)Cp(CO)2, by 0.93 eV an atom; and RuO2 after H2O, by 0.20 eV an atom. The model keeps such atoms on top, for another dose to remove, so a real film may be less pure, or that solid. The precursor's carbon has no sink in the model's main runs, so any that stays shuts the face, and limits the growth by assumption. A lack of deposition by the precursor alone, or a window's upper end, is therefore no sign that it's stable. In the other limit, if its carbon can also become graphite with no barrier, which may be too easy, the precursor alone first goes on depositing at 400 °C in rev-vdW-DF2.", "rev-vdW-DF2": 623.0, "r²SCAN+rVV10": 648.0, "optB88-vdW": 648.0, "RPBE": 648.0}, {"member": "HCHO", "note": "None up to 923 K in rev-vdW-DF2, r²SCAN+rVV10, optB88-vdW and RPBE. The cycles already deposit from 748 K in rev-vdW-DF2 (solid C), 823 K in r²SCAN+rVV10 (solid C) and 748 K in optB88-vdW (solid C), and only the favouring of that solid keeps this from counting. How much of it would form wasn't calculated. The precursor's carbon has no sink in the model's main runs, so any that stays shuts the face, and limits the growth by assumption. A lack of deposition by the precursor alone, or a window's upper end, is therefore no sign that it's stable. In the other limit, if its carbon can also become graphite with no barrier, which may be too easy, the precursor alone first goes on depositing at 400 °C in rev-vdW-DF2."}, {"member": "HCOOH", "note": "With shared crowding, 748 K. The cycles already deposit from 623 K in rev-vdW-DF2 (solid C), 648 K in r²SCAN+rVV10 (solid C), 623 K in optB88-vdW (solid C) and 673 K in RPBE (solid C), and only the favouring of that solid keeps this from counting. How much of it would form wasn't calculated. At 400 °C, in most or all of the last cycles, rev-vdW-DF2 favours solid C after Ru(CH3)Cp(CO)2, by 1.07 eV an atom. The model keeps such atoms on top, for another dose to remove, so a real film may be less pure, or that solid. The precursor's carbon has no sink in the model's main runs, so any that stays shuts the face, and limits the growth by assumption. A lack of deposition by the precursor alone, or a window's upper end, is therefore no sign that it's stable. In the other limit, if its carbon can also become graphite with no barrier, which may be too easy, the precursor alone first goes on depositing at 400 °C in rev-vdW-DF2. At 400 °C in rev-vdW-DF2; 350 to 400 °C in optB88-vdW the cycles don't settle, but swing, and their mean is given. Such swings need the model's uniform layer, and may not be real.", "rev-vdW-DF2": 673.0, "r²SCAN+rVV10": 723.0, "optB88-vdW": 673.0, "RPBE": 698.0}, {"member": "HI and then H2", "note": "None up to 923 K in rev-vdW-DF2, r²SCAN+rVV10 and optB88-vdW. The cycles already deposit from 648 K in rev-vdW-DF2 (solid C), 648 K in r²SCAN+rVV10 (solid C), 648 K in optB88-vdW (solid C) and 573 K in RPBE (solid C), and only the favouring of that solid keeps this from counting. How much of it would form wasn't calculated. The precursor's carbon has no sink in the model's main runs, so any that stays shuts the face, and limits the growth by assumption. A lack of deposition by the precursor alone, or a window's upper end, is therefore no sign that it's stable. In the other limit, if its carbon can also become graphite with no barrier, which may be too easy, the precursor alone first goes on depositing at 400 °C in rev-vdW-DF2. At 350 °C in rev-vdW-DF2; 350 to 375 °C in optB88-vdW the cycles don't settle, but swing, and their mean is given. Such swings need the model's uniform layer, and may not be real.", "RPBE": 923.0}, {"member": "N2H4", "note": "With shared crowding, 823 K. The cycles already deposit from 673 K in rev-vdW-DF2 (solid C), 723 K in r²SCAN+rVV10 (solid C), 648 K in optB88-vdW (solid C) and 573 K in RPBE (solid C), and only the favouring of that solid keeps this from counting. How much of it would form wasn't calculated. The precursor's carbon has no sink in the model's main runs, so any that stays shuts the face, and limits the growth by assumption. A lack of deposition by the precursor alone, or a window's upper end, is therefore no sign that it's stable. In the other limit, if its carbon can also become graphite with no barrier, which may be too easy, the precursor alone first goes on depositing at 400 °C in rev-vdW-DF2. At 375 to 425 °C in rev-vdW-DF2; 475 °C in r²SCAN+rVV10; 375 °C in optB88-vdW the cycles don't settle, but swing, and their mean is given. Such swings need the model's uniform layer, and may not be real.", "rev-vdW-DF2": 698.0, "r²SCAN+rVV10": 748.0, "optB88-vdW": 673.0, "RPBE": 623.0}, {"member": "N2O", "note": "With shared crowding, none. The cycles already deposit from 598 K in rev-vdW-DF2 (solid C), 623 K in r²SCAN+rVV10 (solid C), 598 K in optB88-vdW (solid C) and 623 K in RPBE (solid C), and only the favouring of that solid keeps this from counting. How much of it would form wasn't calculated. At 375 °C rev-vdW-DF2 favours solid C after Ru(CH3)Cp(CO)2, by 0.93 eV an atom; and RuO2 after N2O, by 0.05 eV an atom. The model keeps such atoms on top, for another dose to remove, so a real film may be less pure, or that solid. The precursor's carbon has no sink in the model's main runs, so any that stays shuts the face, and limits the growth by assumption. A lack of deposition by the precursor alone, or a window's upper end, is therefore no sign that it's stable. In the other limit, if its carbon can also become graphite with no barrier, which may be too easy, the precursor alone first goes on depositing at 400 °C in rev-vdW-DF2. At 300 °C in rev-vdW-DF2; 325 to 350 °C in r²SCAN+rVV10; 300 °C in optB88-vdW the cycles don't settle, but swing, and their mean is given. Such swings need the model's uniform layer, and may not be real.", "rev-vdW-DF2": 623.0, "r²SCAN+rVV10": 648.0, "optB88-vdW": 648.0, "RPBE": 673.0}, {"member": "NH3", "note": "With shared crowding, none. The cycles already deposit from 698 K in rev-vdW-DF2 (solid C), 748 K in r²SCAN+rVV10 (solid C), 673 K in optB88-vdW (solid C) and 823 K in RPBE (solid C), and only the favouring of that solid keeps this from counting. How much of it would form wasn't calculated. The precursor's carbon has no sink in the model's main runs, so any that stays shuts the face, and limits the growth by assumption. A lack of deposition by the precursor alone, or a window's upper end, is therefore no sign that it's stable. In the other limit, if its carbon can also become graphite with no barrier, which may be too easy, the precursor alone first goes on depositing at 400 °C in rev-vdW-DF2. At 400 and 500 °C in rev-vdW-DF2; 525 °C in r²SCAN+rVV10; 400 and 475 °C in optB88-vdW the cycles don't settle, but swing, and their mean is given. Such swings need the model's uniform layer, and may not be real.", "rev-vdW-DF2": 773.0, "r²SCAN+rVV10": 798.0, "optB88-vdW": 748.0, "RPBE": 873.0}, {"member": "NH3 and then H2", "note": "With shared crowding, none. The cycles already deposit from 648 K in rev-vdW-DF2 (solid C), 648 K in r²SCAN+rVV10 (solid C), 648 K in optB88-vdW (solid C) and 573 K in RPBE (solid C), and only the favouring of that solid keeps this from counting. How much of it would form wasn't calculated. At 400 °C, in most or all of the last cycles, rev-vdW-DF2 favours solid C after Ru(CH3)Cp(CO)2, by 1.03 eV an atom; and C after NH3, by 0.44 eV an atom. The model keeps such atoms on top, for another dose to remove, so a real film may be less pure, or that solid. The precursor's carbon has no sink in the model's main runs, so any that stays shuts the face, and limits the growth by assumption. A lack of deposition by the precursor alone, or a window's upper end, is therefore no sign that it's stable. In the other limit, if its carbon can also become graphite with no barrier, which may be too easy, the precursor alone first goes on depositing at 400 °C in rev-vdW-DF2. At 375 to 400 °C in rev-vdW-DF2; 350 to 375 and 450 °C in optB88-vdW the cycles don't settle, but swing, and their mean is given. Such swings need the model's uniform layer, and may not be real.", "rev-vdW-DF2": 673.0, "r²SCAN+rVV10": 823.0, "optB88-vdW": 723.0, "RPBE": 823.0}, {"member": "O2", "note": "With shared crowding, none. The cycles already deposit from 498 K in r²SCAN+rVV10 (solid RuO2), and only the favouring of that solid keeps this from counting. How much of it would form wasn't calculated. At 325 °C rev-vdW-DF2 favours solid C after Ru(CH3)Cp(CO)2, by 0.91 eV an atom; and RuO2 after O2, by 0.66 eV an atom. The model keeps such atoms on top, for another dose to remove, so a real film may be less pure, or that solid. The precursor's carbon has no sink in the model's main runs, so any that stays shuts the face, and limits the growth by assumption. A lack of deposition by the precursor alone, or a window's upper end, is therefore no sign that it's stable. In the other limit, if its carbon can also become graphite with no barrier, which may be too easy, the precursor alone first goes on depositing at 400 °C in rev-vdW-DF2. RuO2 leaves as fast as its vapour pressure in the model allows at 500 °C in RPBE. That rate is an upper bound, and the pressure can be several powers of ten off, so any etching, onset or end of growth there is unsure. Up to 400 °C the film is etched as RuO4 in only some functionals (375 °C in RPBE), so that may be their error.", "rev-vdW-DF2": 498.0, "r²SCAN+rVV10": 523.0, "optB88-vdW": 523.0, "RPBE": 548.0}, {"member": "O2 and then CH3OH", "note": "With shared crowding, none. At 325 °C rev-vdW-DF2 favours solid C after Ru(CH3)Cp(CO)2, by 0.87 eV an atom; and RuO2 after O2, by 0.66 eV an atom; and C after CH3OH, by 0.33 eV an atom. The model keeps such atoms on top, for another dose to remove, so a real film may be less pure, or that solid. The precursor's carbon has no sink in the model's main runs, so any that stays shuts the face, and limits the growth by assumption. A lack of deposition by the precursor alone, or a window's upper end, is therefore no sign that it's stable. In the other limit, if its carbon can also become graphite with no barrier, which may be too easy, the precursor alone first goes on depositing at 400 °C in rev-vdW-DF2. RuO2 leaves as fast as its vapour pressure in the model allows at 500 °C in RPBE. That rate is an upper bound, and the pressure can be several powers of ten off, so any etching, onset or end of growth there is unsure. At 225 °C in optB88-vdW the cycles don't settle, but swing, and their mean is given. Such swings need the model's uniform layer, and may not be real. Up to 400 °C the film is etched as RuO4 in only some functionals (350 to 400 °C in RPBE), so that may be their error.", "rev-vdW-DF2": 498.0, "r²SCAN+rVV10": 498.0, "optB88-vdW": 498.0, "RPBE": 548.0}, {"member": "O2 and then H2", "note": "With shared crowding, 823 K. At 325 °C rev-vdW-DF2 favours solid C after Ru(CH3)Cp(CO)2, by 0.86 eV an atom; and RuO2 after O2, by 0.66 eV an atom. The model keeps such atoms on top, for another dose to remove, so a real film may be less pure, or that solid. The precursor's carbon has no sink in the model's main runs, so any that stays shuts the face, and limits the growth by assumption. A lack of deposition by the precursor alone, or a window's upper end, is therefore no sign that it's stable. In the other limit, if its carbon can also become graphite with no barrier, which may be too easy, the precursor alone first goes on depositing at 400 °C in rev-vdW-DF2. RuO2 leaves as fast as its vapour pressure in the model allows at 500 °C in RPBE. That rate is an upper bound, and the pressure can be several powers of ten off, so any etching, onset or end of growth there is unsure. Up to 400 °C the film is etched as RuO4 in only some functionals (375 to 400 °C in RPBE), so that may be their error.", "rev-vdW-DF2": 498.0, "r²SCAN+rVV10": 498.0, "optB88-vdW": 523.0, "RPBE": 473.0}, {"member": "O2 and then NH3", "note": "With shared crowding, 773 K. At 300 °C rev-vdW-DF2 favours solid C after Ru(CH3)Cp(CO)2, by 0.89 eV an atom; and RuO2 after O2, by 0.68 eV an atom; and RuO2 after NH3, by 0.41 eV an atom. The model keeps such atoms on top, for another dose to remove, so a real film may be less pure, or that solid. The precursor's carbon has no sink in the model's main runs, so any that stays shuts the face, and limits the growth by assumption. A lack of deposition by the precursor alone, or a window's upper end, is therefore no sign that it's stable. In the other limit, if its carbon can also become graphite with no barrier, which may be too easy, the precursor alone first goes on depositing at 400 °C in rev-vdW-DF2. RuO2 leaves as fast as its vapour pressure in the model allows at 500 °C in RPBE. That rate is an upper bound, and the pressure can be several powers of ten off, so any etching, onset or end of growth there is unsure. At 225 °C in r²SCAN+rVV10; 225 °C in optB88-vdW the cycles don't settle, but swing, and their mean is given. Such swings need the model's uniform layer, and may not be real. Up to 400 °C the film is etched as RuO4 in only some functionals (350 to 400 °C in RPBE), so that may be their error.", "rev-vdW-DF2": 473.0, "r²SCAN+rVV10": 498.0, "optB88-vdW": 498.0, "RPBE": 548.0}, {"member": "O3", "note": "With shared crowding, none. The cycles already deposit from 498 K in r²SCAN+rVV10 (solid RuO2) and 498 K in optB88-vdW (solid RuO2), and only the favouring of that solid keeps this from counting. How much of it would form wasn't calculated. At 325 °C rev-vdW-DF2 favours solid C after Ru(CH3)Cp(CO)2, by 0.91 eV an atom; and RuO2 after O3, by 0.78 eV an atom. The model keeps such atoms on top, for another dose to remove, so a real film may be less pure, or that solid. The precursor's carbon has no sink in the model's main runs, so any that stays shuts the face, and limits the growth by assumption. A lack of deposition by the precursor alone, or a window's upper end, is therefore no sign that it's stable. In the other limit, if its carbon can also become graphite with no barrier, which may be too easy, the precursor alone first goes on depositing at 400 °C in rev-vdW-DF2. At 225 °C in optB88-vdW the cycles don't settle, but swing, and their mean is given. Such swings need the model's uniform layer, and may not be real. Up to 400 °C the film is etched as RuO4 in only some functionals (375 °C in RPBE), so that may be their error.", "rev-vdW-DF2": 498.0, "r²SCAN+rVV10": 523.0, "optB88-vdW": 523.0, "RPBE": 548.0}, {"member": "O3 and then H2", "note": "With shared crowding, 848 K. At 325 °C rev-vdW-DF2 favours solid C after Ru(CH3)Cp(CO)2, by 0.86 eV an atom; and RuO2 after O3, by 0.78 eV an atom. The model keeps such atoms on top, for another dose to remove, so a real film may be less pure, or that solid. The precursor's carbon has no sink in the model's main runs, so any that stays shuts the face, and limits the growth by assumption. A lack of deposition by the precursor alone, or a window's upper end, is therefore no sign that it's stable. In the other limit, if its carbon can also become graphite with no barrier, which may be too easy, the precursor alone first goes on depositing at 400 °C in rev-vdW-DF2. Up to 400 °C the film is etched as RuO4 in only some functionals (375 to 400 °C in RPBE), so that may be their error.", "rev-vdW-DF2": 498.0, "r²SCAN+rVV10": 498.0, "optB88-vdW": 523.0, "RPBE": 473.0}, {"member": "chd", "note": "None up to 923 K in rev-vdW-DF2, r²SCAN+rVV10, optB88-vdW and RPBE. In rev-vdW-DF2, r²SCAN+rVV10 and optB88-vdW it may lie at a temperature above 673 K whose equations couldn't be integrated. The precursor's carbon has no sink in the model's main runs, so any that stays shuts the face, and limits the growth by assumption. A lack of deposition by the precursor alone, or a window's upper end, is therefore no sign that it's stable. In the other limit, if its carbon can also become graphite with no barrier, which may be too easy, the precursor alone first goes on depositing at 400 °C in rev-vdW-DF2."}], "agreement": {"all methods but RPBE": {"on_each_member's_sign": {"agree": 12, "disagree": 0}, "on_each_pair's_order": {"agree": 42, "disagree": 0, "too_close_to_tell": 24}}, "all methods": {"on_each_member's_sign": {"agree": 12, "disagree": 0}, "on_each_pair's_order": {"agree": 42, "disagree": 1, "too_close_to_tell": 23}}, "r²SCAN+rVV10 against rev-vdW-DF2": {"on_each_member's_sign": {"agree": 12, "disagree": 0}, "on_each_pair's_order": {"agree": 46, "disagree": 0, "too_close_to_tell": 20}, "mean_difference": 33.3, "mean_absolute_difference_as_percent_of_the_mean_size": 5.7, "mean_absolute_difference_in_changes_between_members_as_percent_of_their_mean_size": 31.8}, "optB88-vdW against rev-vdW-DF2": {"on_each_member's_sign": {"agree": 12, "disagree": 0}, "on_each_pair's_order": {"agree": 42, "disagree": 0, "too_close_to_tell": 24}, "mean_difference": 14.6, "mean_absolute_difference_as_percent_of_the_mean_size": 3.9, "mean_absolute_difference_in_changes_between_members_as_percent_of_their_mean_size": 20.5}, "RPBE against rev-vdW-DF2": {"on_each_member's_sign": {"agree": 12, "disagree": 0}, "on_each_pair's_order": {"agree": 44, "disagree": 1, "too_close_to_tell": 21}, "mean_difference": 37.5, "mean_absolute_difference_as_percent_of_the_mean_size": 10.0, "mean_absolute_difference_in_changes_between_members_as_percent_of_their_mean_size": 58.4}}}, {"quantity": "the width of the film's window of self-limited growth up to 400 °C, in K (25 for each temperature in it)", "methods_and_checks": ["Our own mean-field simulations of thermal ALD on one face of the film, every 25 °C from 50 to 650 °C, with rate constants from plane-wave DFT: rev-vdW-DF2's structures and vibrations, and each functional's single points. The model has only the film's own surface and buries free carbon only where a quantity says so, so it can miss the decomposition that ends a real window. It assumes that by-products never return, so that an uphill cycle can run, that a dose of Si or B limits itself, and that just one layer of a compound film can react in a cycle, and mixes freely. It also assumes that H and a co-reactant's own species don't crowd the precursor's, though in DFT's layers they do. Many windows rest on that, so a note gives rev-vdW-DF2's value with shared crowding where it differs. Each cycle has its own list of steps, whose choice can change a carbon-bearing precursor's growth hundreds of times, and decide whether there is any. A full layer can jam, since a step's products need their whole size in it, which can give a false lack of growth. Growth counts as the film's where it's near its composition, the precursor doesn't go on depositing with its residues, and no one foreign solid stays favoured, with over one atom a nm² of its foreign elements on the face, through all the doses (in unlimited growth, the precursor's) of the last cycle, or of most of the last ones where they swing. One usually is after some dose, so a real film may be impure. Growth doesn't count as self-limited where a longer dose of the precursor, or of a co-reactant with Al or Zn, was found to raise the deposit steeply, to several layers. All four functionals put every checked deposition from a halide, a carbonyl or RuO4 too far uphill, by about half of its enthalpy's mean size, so a lack of growth, or etching, may be false even where they agree. This model missed our pass mark against published processes (70% of each outcome right, and temperatures within 50 K, better than guessing their median and 75% in order). So did an earlier version, whose cases guided its changes. It ran at its own doses, on flat faces, and is fitted to no case, but wasn't built blind to any. Growth counted, self-limited or not, at any temperature that the paper tried, unless one foreign solid stayed favoured. The figures are rev-vdW-DF2's. Its new cases are too few for a pass. Of 6 processes that grew the metal, it grew it in 3, but all of those are just old cases with one more dose. In 6 that grew an oxide or a nitride, it grew no metal, but nothing else either. For 7 precursors, its temperatures of decomposition were a mean 219 K from the published ones (42% of the absolute temperature; +162 K with its sign), or 120 K (23%; +40 K) if their carbon can become graphite, against 85 K for guessing their median. Many of the published ones are only upper bounds, and one is disputed. On the old cases, which are no test of the changes, it grew the metal in 19 of the 24 that did (RPBE in 4, and rev-vdW-DF2 in 2 if every adsorbate crowds every other), and wrongly in 3 of the 11 that didn't. It was off by 78 K (16%; +58 K) in 18 lowest reported temperatures of growth, against 47 K for guessing, and by 267 K (50%; +255 K) in 8 of decomposition, or 126 K (24%; +37 K) with graphite, against 86 K. Temperatures outside 50 to 650 °C count as those ends, and without graphite 9 of the 15 precursors didn't decompose below 650 °C. Most of the processes that grew the metal burn the ligands of Ru, Rh or Ir, and none confirms the model's growth from a chloride, or of a silicide or an aluminide. The model also missed our pass mark on published processes for Co, Cu, Ni, Pt, W and four nitrides, with no silicide or aluminide among them. They were listed beforehand, but the model was then changed after runs on closely related cycles, and a few weren't calculated. In rev-vdW-DF2 it grew the metal in 13 of 15 that did (7 if every adsorbate crowds every other, and 4 in RPBE), though two of those were only a Cu precursor's own decomposition. The count stayed at 13 until more of nitrogen's steps were added, which made it 14, but that came after these results had been seen, so the gain is no test. It grew the metal in just 2 of 12 more that had been set aside as poorer tests. It grew a conducting nitride in 2 of 10 that did, and only from 450 °C. Of 28 that gave an oxide, another nitride or nothing, it wrongly grew the conductor in 11 (4 with that crowding), and nothing in 14. With O₂ or O₃ as the only co-reactant, all 12 processes of Co, Cu, Ni and W really gave oxides, but it gave the metal in 7. It was off by a mean 122 K (23% of the absolute temperature; +89 K with its sign) in 11 lowest reported temperatures of growth, most of all on the nitrides, against 79 K for guessing their median. In 11 temperatures of decomposition, many only bounds and none on Cu or Ni, it was off by 264 K (51%; +264 K), or 135 K (26%; +84 K) with graphite, against 66 K. Those figures count as 650 °C the 2 that didn't grow below that, and the 7 that didn't decompose (1 with graphite)."], "members": [{"member": "(CH3)2NNH2", "note": "The precursor's carbon has no sink in the model's main runs, so any that stays shuts the face, and limits the growth by assumption. A lack of deposition by the precursor alone, or a window's upper end, is therefore no sign that it's stable. In the other limit, if its carbon can also become graphite with no barrier, which may be too easy, the precursor alone first goes on depositing at 400 °C in rev-vdW-DF2. A functional was run so long at one temperature at most, so growth may start late at others too.", "rev-vdW-DF2": 0.0, "r²SCAN+rVV10": 0.0, "optB88-vdW": 0.0, "RPBE": 0.0}, {"member": "(CH3)3CNH2", "note": "The precursor's carbon has no sink in the model's main runs, so any that stays shuts the face, and limits the growth by assumption. A lack of deposition by the precursor alone, or a window's upper end, is therefore no sign that it's stable. In the other limit, if its carbon can also become graphite with no barrier, which may be too easy, the precursor alone first goes on depositing at 400 °C in rev-vdW-DF2.", "rev-vdW-DF2": 0.0, "r²SCAN+rVV10": 0.0, "optB88-vdW": 0.0, "RPBE": 0.0}, {"member": "CH3CH(CH3)OH", "note": "The precursor's carbon has no sink in the model's main runs, so any that stays shuts the face, and limits the growth by assumption. A lack of deposition by the precursor alone, or a window's upper end, is therefore no sign that it's stable. In the other limit, if its carbon can also become graphite with no barrier, which may be too easy, the precursor alone first goes on depositing at 400 °C in rev-vdW-DF2.", "rev-vdW-DF2": 0.0, "r²SCAN+rVV10": 0.0, "optB88-vdW": 0.0, "RPBE": 0.0}, {"member": "CH3CH2I and then H2", "note": "The precursor's carbon has no sink in the model's main runs, so any that stays shuts the face, and limits the growth by assumption. A lack of deposition by the precursor alone, or a window's upper end, is therefore no sign that it's stable. In the other limit, if its carbon can also become graphite with no barrier, which may be too easy, the precursor alone first goes on depositing at 400 °C in rev-vdW-DF2. At 375 °C in rev-vdW-DF2; 350 to 375 °C in optB88-vdW the cycles don't settle, but swing, and their mean is given. Such swings need the model's uniform layer, and may not be real.", "rev-vdW-DF2": 0.0, "r²SCAN+rVV10": 0.0, "optB88-vdW": 0.0, "RPBE": 0.0}, {"member": "CH3CH2OH", "note": "The precursor's carbon has no sink in the model's main runs, so any that stays shuts the face, and limits the growth by assumption. A lack of deposition by the precursor alone, or a window's upper end, is therefore no sign that it's stable. In the other limit, if its carbon can also become graphite with no barrier, which may be too easy, the precursor alone first goes on depositing at 400 °C in rev-vdW-DF2.", "rev-vdW-DF2": 0.0, "r²SCAN+rVV10": 0.0, "optB88-vdW": 0.0, "RPBE": 0.0}, {"member": "CH3OH", "note": "The precursor's carbon has no sink in the model's main runs, so any that stays shuts the face, and limits the growth by assumption. A lack of deposition by the precursor alone, or a window's upper end, is therefore no sign that it's stable. In the other limit, if its carbon can also become graphite with no barrier, which may be too easy, the precursor alone first goes on depositing at 400 °C in rev-vdW-DF2.", "rev-vdW-DF2": 0.0, "r²SCAN+rVV10": 0.0, "optB88-vdW": 0.0, "RPBE": 0.0}, {"member": "H2", "note": "The precursor's carbon has no sink in the model's main runs, so any that stays shuts the face, and limits the growth by assumption. A lack of deposition by the precursor alone, or a window's upper end, is therefore no sign that it's stable. In the other limit, if its carbon can also become graphite with no barrier, which may be too easy, the precursor alone first goes on depositing at 400 °C in rev-vdW-DF2. At 375 °C in rev-vdW-DF2; 350 to 375 °C in optB88-vdW the cycles don't settle, but swing, and their mean is given. Such swings need the model's uniform layer, and may not be real.", "rev-vdW-DF2": 0.0, "r²SCAN+rVV10": 0.0, "optB88-vdW": 0.0, "RPBE": 0.0}, {"member": "H2O", "note": "With shared crowding, 0 K. The precursor's own deposition leaves 50 K of rev-vdW-DF2's window if its carbon can also become graphite with no barrier. At 375 °C rev-vdW-DF2 favours solid C after Ru(CH3)Cp(CO)2, by 0.93 eV an atom; and RuO2 after H2O, by 0.20 eV an atom. The model keeps such atoms on top, for another dose to remove, so a real film may be less pure, or that solid. The precursor's carbon has no sink in the model's main runs, so any that stays shuts the face, and limits the growth by assumption. A lack of deposition by the precursor alone, or a window's upper end, is therefore no sign that it's stable. In the other limit, if its carbon can also become graphite with no barrier, which may be too easy, the precursor alone first goes on depositing at 400 °C in rev-vdW-DF2."}, {"member": "HCHO", "note": "The precursor's carbon has no sink in the model's main runs, so any that stays shuts the face, and limits the growth by assumption. A lack of deposition by the precursor alone, or a window's upper end, is therefore no sign that it's stable. In the other limit, if its carbon can also become graphite with no barrier, which may be too easy, the precursor alone first goes on depositing at 400 °C in rev-vdW-DF2.", "rev-vdW-DF2": 0.0, "r²SCAN+rVV10": 0.0, "optB88-vdW": 0.0, "RPBE": 0.0}, {"member": "HCOOH", "note": "With shared crowding, 0 K. The precursor's own deposition leaves 0 K of rev-vdW-DF2's window if its carbon can also become graphite with no barrier. At 400 °C, in most or all of the last cycles, rev-vdW-DF2 favours solid C after Ru(CH3)Cp(CO)2, by 1.07 eV an atom. The model keeps such atoms on top, for another dose to remove, so a real film may be less pure, or that solid. The precursor's carbon has no sink in the model's main runs, so any that stays shuts the face, and limits the growth by assumption. A lack of deposition by the precursor alone, or a window's upper end, is therefore no sign that it's stable. In the other limit, if its carbon can also become graphite with no barrier, which may be too easy, the precursor alone first goes on depositing at 400 °C in rev-vdW-DF2. At 400 °C in rev-vdW-DF2; 350 to 400 °C in optB88-vdW the cycles don't settle, but swing, and their mean is given. Such swings need the model's uniform layer, and may not be real.", "r²SCAN+rVV10": 0.0, "RPBE": 0.0}, {"member": "HI and then H2", "note": "The precursor's carbon has no sink in the model's main runs, so any that stays shuts the face, and limits the growth by assumption. A lack of deposition by the precursor alone, or a window's upper end, is therefore no sign that it's stable. In the other limit, if its carbon can also become graphite with no barrier, which may be too easy, the precursor alone first goes on depositing at 400 °C in rev-vdW-DF2. At 350 °C in rev-vdW-DF2; 350 to 375 °C in optB88-vdW the cycles don't settle, but swing, and their mean is given. Such swings need the model's uniform layer, and may not be real.", "rev-vdW-DF2": 0.0, "r²SCAN+rVV10": 0.0, "optB88-vdW": 0.0, "RPBE": 0.0}, {"member": "N2H4", "note": "The precursor's carbon has no sink in the model's main runs, so any that stays shuts the face, and limits the growth by assumption. A lack of deposition by the precursor alone, or a window's upper end, is therefore no sign that it's stable. In the other limit, if its carbon can also become graphite with no barrier, which may be too easy, the precursor alone first goes on depositing at 400 °C in rev-vdW-DF2. At 375 to 425 °C in rev-vdW-DF2; 475 °C in r²SCAN+rVV10; 375 °C in optB88-vdW the cycles don't settle, but swing, and their mean is given. Such swings need the model's uniform layer, and may not be real.", "rev-vdW-DF2": 0.0, "r²SCAN+rVV10": 0.0}, {"member": "N2O", "note": "With shared crowding, 0 K. The precursor's own deposition leaves 50 K of rev-vdW-DF2's window if its carbon can also become graphite with no barrier. At 375 °C rev-vdW-DF2 favours solid C after Ru(CH3)Cp(CO)2, by 0.93 eV an atom; and RuO2 after N2O, by 0.05 eV an atom. The model keeps such atoms on top, for another dose to remove, so a real film may be less pure, or that solid. The precursor's carbon has no sink in the model's main runs, so any that stays shuts the face, and limits the growth by assumption. A lack of deposition by the precursor alone, or a window's upper end, is therefore no sign that it's stable. In the other limit, if its carbon can also become graphite with no barrier, which may be too easy, the precursor alone first goes on depositing at 400 °C in rev-vdW-DF2. At 300 °C in rev-vdW-DF2; 325 to 350 °C in r²SCAN+rVV10; 300 °C in optB88-vdW the cycles don't settle, but swing, and their mean is given. Such swings need the model's uniform layer, and may not be real."}, {"member": "NH3", "note": "The precursor's carbon has no sink in the model's main runs, so any that stays shuts the face, and limits the growth by assumption. A lack of deposition by the precursor alone, or a window's upper end, is therefore no sign that it's stable. In the other limit, if its carbon can also become graphite with no barrier, which may be too easy, the precursor alone first goes on depositing at 400 °C in rev-vdW-DF2. At 400 and 500 °C in rev-vdW-DF2; 525 °C in r²SCAN+rVV10; 400 and 475 °C in optB88-vdW the cycles don't settle, but swing, and their mean is given. Such swings need the model's uniform layer, and may not be real.", "rev-vdW-DF2": 0.0, "r²SCAN+rVV10": 0.0, "optB88-vdW": 0.0, "RPBE": 0.0}, {"member": "NH3 and then H2", "note": "With shared crowding, 0 K. The precursor's own deposition leaves 0 K of rev-vdW-DF2's window if its carbon can also become graphite with no barrier. At 400 °C, in most or all of the last cycles, rev-vdW-DF2 favours solid C after Ru(CH3)Cp(CO)2, by 1.03 eV an atom; and C after NH3, by 0.44 eV an atom. The model keeps such atoms on top, for another dose to remove, so a real film may be less pure, or that solid. The precursor's carbon has no sink in the model's main runs, so any that stays shuts the face, and limits the growth by assumption. A lack of deposition by the precursor alone, or a window's upper end, is therefore no sign that it's stable. In the other limit, if its carbon can also become graphite with no barrier, which may be too easy, the precursor alone first goes on depositing at 400 °C in rev-vdW-DF2. At 375 to 400 °C in rev-vdW-DF2; 350 to 375 and 450 °C in optB88-vdW the cycles don't settle, but swing, and their mean is given. Such swings need the model's uniform layer, and may not be real.", "r²SCAN+rVV10": 0.0, "optB88-vdW": 0.0, "RPBE": 0.0}, {"member": "O2", "note": "With shared crowding, 0 K. At 325 °C rev-vdW-DF2 favours solid C after Ru(CH3)Cp(CO)2, by 0.91 eV an atom; and RuO2 after O2, by 0.66 eV an atom. The model keeps such atoms on top, for another dose to remove, so a real film may be less pure, or that solid. The precursor's carbon has no sink in the model's main runs, so any that stays shuts the face, and limits the growth by assumption. A lack of deposition by the precursor alone, or a window's upper end, is therefore no sign that it's stable. In the other limit, if its carbon can also become graphite with no barrier, which may be too easy, the precursor alone first goes on depositing at 400 °C in rev-vdW-DF2. RuO2 leaves as fast as its vapour pressure in the model allows at 500 °C in RPBE. That rate is an upper bound, and the pressure can be several powers of ten off, so any etching, onset or end of growth there is unsure. Up to 400 °C the film is etched as RuO4 in only some functionals (375 °C in RPBE), so that may be their error."}, {"member": "O2 and then CH3OH", "note": "With shared crowding, 0 K. At 325 °C rev-vdW-DF2 favours solid C after Ru(CH3)Cp(CO)2, by 0.87 eV an atom; and RuO2 after O2, by 0.66 eV an atom; and C after CH3OH, by 0.33 eV an atom. The model keeps such atoms on top, for another dose to remove, so a real film may be less pure, or that solid. The precursor's carbon has no sink in the model's main runs, so any that stays shuts the face, and limits the growth by assumption. A lack of deposition by the precursor alone, or a window's upper end, is therefore no sign that it's stable. In the other limit, if its carbon can also become graphite with no barrier, which may be too easy, the precursor alone first goes on depositing at 400 °C in rev-vdW-DF2. RuO2 leaves as fast as its vapour pressure in the model allows at 500 °C in RPBE. That rate is an upper bound, and the pressure can be several powers of ten off, so any etching, onset or end of growth there is unsure. At 225 °C in optB88-vdW the cycles don't settle, but swing, and their mean is given. Such swings need the model's uniform layer, and may not be real. Up to 400 °C the film is etched as RuO4 in only some functionals (350 to 400 °C in RPBE), so that may be their error."}, {"member": "O2 and then H2", "note": "With shared crowding, 0 K. At 325 °C rev-vdW-DF2 favours solid C after Ru(CH3)Cp(CO)2, by 0.86 eV an atom; and RuO2 after O2, by 0.66 eV an atom. The model keeps such atoms on top, for another dose to remove, so a real film may be less pure, or that solid. The precursor's carbon has no sink in the model's main runs, so any that stays shuts the face, and limits the growth by assumption. A lack of deposition by the precursor alone, or a window's upper end, is therefore no sign that it's stable. In the other limit, if its carbon can also become graphite with no barrier, which may be too easy, the precursor alone first goes on depositing at 400 °C in rev-vdW-DF2. RuO2 leaves as fast as its vapour pressure in the model allows at 500 °C in RPBE. That rate is an upper bound, and the pressure can be several powers of ten off, so any etching, onset or end of growth there is unsure. Up to 400 °C the film is etched as RuO4 in only some functionals (375 to 400 °C in RPBE), so that may be their error."}, {"member": "O2 and then NH3", "note": "With shared crowding, 0 K. At 300 °C rev-vdW-DF2 favours solid C after Ru(CH3)Cp(CO)2, by 0.89 eV an atom; and RuO2 after O2, by 0.68 eV an atom; and RuO2 after NH3, by 0.41 eV an atom. The model keeps such atoms on top, for another dose to remove, so a real film may be less pure, or that solid. The precursor's carbon has no sink in the model's main runs, so any that stays shuts the face, and limits the growth by assumption. A lack of deposition by the precursor alone, or a window's upper end, is therefore no sign that it's stable. In the other limit, if its carbon can also become graphite with no barrier, which may be too easy, the precursor alone first goes on depositing at 400 °C in rev-vdW-DF2. RuO2 leaves as fast as its vapour pressure in the model allows at 500 °C in RPBE. That rate is an upper bound, and the pressure can be several powers of ten off, so any etching, onset or end of growth there is unsure. At 225 °C in r²SCAN+rVV10; 225 °C in optB88-vdW the cycles don't settle, but swing, and their mean is given. Such swings need the model's uniform layer, and may not be real. Up to 400 °C the film is etched as RuO4 in only some functionals (350 to 400 °C in RPBE), so that may be their error.", "rev-vdW-DF2": 225.0}, {"member": "O3", "note": "With shared crowding, 0 K. At 325 °C rev-vdW-DF2 favours solid C after Ru(CH3)Cp(CO)2, by 0.91 eV an atom; and RuO2 after O3, by 0.78 eV an atom. The model keeps such atoms on top, for another dose to remove, so a real film may be less pure, or that solid. The precursor's carbon has no sink in the model's main runs, so any that stays shuts the face, and limits the growth by assumption. A lack of deposition by the precursor alone, or a window's upper end, is therefore no sign that it's stable. In the other limit, if its carbon can also become graphite with no barrier, which may be too easy, the precursor alone first goes on depositing at 400 °C in rev-vdW-DF2. At 225 °C in optB88-vdW the cycles don't settle, but swing, and their mean is given. Such swings need the model's uniform layer, and may not be real. Up to 400 °C the film is etched as RuO4 in only some functionals (375 °C in RPBE), so that may be their error."}, {"member": "O3 and then H2", "note": "With shared crowding, 0 K. At 325 °C rev-vdW-DF2 favours solid C after Ru(CH3)Cp(CO)2, by 0.86 eV an atom; and RuO2 after O3, by 0.78 eV an atom. The model keeps such atoms on top, for another dose to remove, so a real film may be less pure, or that solid. The precursor's carbon has no sink in the model's main runs, so any that stays shuts the face, and limits the growth by assumption. A lack of deposition by the precursor alone, or a window's upper end, is therefore no sign that it's stable. In the other limit, if its carbon can also become graphite with no barrier, which may be too easy, the precursor alone first goes on depositing at 400 °C in rev-vdW-DF2. Up to 400 °C the film is etched as RuO4 in only some functionals (375 to 400 °C in RPBE), so that may be their error."}, {"member": "chd", "note": "The precursor's carbon has no sink in the model's main runs, so any that stays shuts the face, and limits the growth by assumption. A lack of deposition by the precursor alone, or a window's upper end, is therefore no sign that it's stable. In the other limit, if its carbon can also become graphite with no barrier, which may be too easy, the precursor alone first goes on depositing at 400 °C in rev-vdW-DF2.", "rev-vdW-DF2": 0.0, "r²SCAN+rVV10": 0.0, "optB88-vdW": 0.0, "RPBE": 0.0}]}]}